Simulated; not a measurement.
{"title": "Ordered monolayers of R–Si(OH)₃ (R = octyl) on hydroxylated wurtzite ZnO(0001), with 5.6 bridging OH per nm²", "method": "Plane-wave PAW DFT in VASP 6.6.1, at 0 K with no vibrations. rev-vdW-DF2 relaxed the structures, and r²SCAN+rVV10, optB88-vdW and BEEF-vdW are single points on those. The three vdW-DFs use VASP's recommended PAW datasets at 500 eV, and r²SCAN+rVV10 harder ones at 600 eV. The single points have real-space projectors, a dipole correction and on a metal a finer mesh of k-points than the relaxations. Smearing is Gaussian, of 0.15 eV on a metal and otherwise 0.03, and energies are extrapolated to none. At each density, rigid molecules with extended chains were packed from random starts, the learned potential PET-MAD-S with D3 relaxed and varied the best of those, and DFT relaxed the lowest few. The free molecule is the lowest of up to four conformers, with its chain extended.", "known_errors": "This kind of calculation missed our marks against measured monolayers, each of which was compared at its measured density, or else at the one with the lowest energy per molecule. For 33 layers the change of work function was off by 0.5 to 0.6 eV (69 to 87%, by the functional), mostly too negative, which is about as poor as guessing one value. Only 8 of those were measured from a clean face, and there rev-vdW-DF2 was off by 0.4 eV (56%). The tilts of 22 were off by 23° (109%), mostly too large. The thicknesses of 13 were off by 18%, and the densities of 18 by 19%, both mostly too small. The energies are unchecked. A second, harder search of 55 random layers found a packing over 0.1 eV lower for 3 of them, by up to 0.3 eV (16%). It moved their changes of work function, which depend strongly on the packing, by about 0.14 eV (12%) on average, and by up to 1.6 eV. Finer k-points moved 16 layers' energies by at most 0.02 eV (0.3% on average). The layer is a perfect crystal with at most three molecules in its cell, on a flat face. So small a cell can space the heads unevenly, which overstates a layer's crowding. A real layer has disordered chains, domains and pinholes, and may rebuild the face, as thiolates do on Cu, Ag and Au by binding adatoms. The search started from the stated form of the head, with acidic protons free to move, so another form may be lower. No barrier to forming the layer, or to its falling apart, was calculated. The energies leave out the entropy that a gas loses on binding, and any solvent, so they don't by themselves say which density forms. Its silanols aren't condensed with each other, as a real silane layer's partly are.", "face": {"name": "hydroxylated wurtzite ZnO(0001), with 5.6 bridging OH per nm²", "made": "The slab was cut from the bulk crystal, with 4 bilayers, of which the lowest 2 are held. It has one OH for every two top Zn, at places that were sought with the learned potential PET-MAD and ranked in r²SCAN+rVV10. Its back has H on half of the O, which fills its bands. It keeps the lattice constants of r²SCAN+rVV10, and was relaxed again in each layer's own cell.", "caveat": "The slab is undoped, so the field of the crystal's spontaneous polarisation isn't screened by carriers."}, "molecule": {"formula": "C₈H₂₀O₃Si", "smiles": "O[Si](O)(O)CCCCCCCC", "R": "octyl"}, "equation": "O–H* + R–Si(OH)₃ → O–Si(OH)₂R* + H₂O", "notation": "* marks what is on the face, and a negative energy is downhill from the clean face and the gas. A tilt is from the face's normal, and the thickness runs from the clean face's highest atom to each molecule's highest, both other than H, and is averaged over the cell's molecules. The change of work function is that of the vacuum level over the face, against that under the slab. It leaves out band bending.", "layers": [{"molecules_per_nm²": 3.7, "area_per_molecule_Å²": 27.0, "molecules_in_the_cell": 2, "k_points": "3×2", "energy_of_the_equation_per_molecule_eV": {"rev-vdW-DF2": -2.08, "r²SCAN+rVV10": -2.17, "optB88-vdW": -2.42, "BEEF-vdW": -1.71}, "energy_per_area_in_rev-vdW-DF2_eV_per_nm²": -7.7, "change_of_work_function_eV": {"rev-vdW-DF2": 2.15, "r²SCAN+rVV10": 2.33, "optB88-vdW": 2.16, "BEEF-vdW": 2.22}, "tilt_of_each_tail_degrees": [40, 50], "thickness_Å": 9.2, "gauche_bonds_within_the_cell's_tails": 0, "each_molecule's_bonds_to_the_face_Å": ["Si–O 1.64, O–Zn 2.00, O–Zn 2.08", "Si–O 1.72, O–Zn 1.94"], "packings_relaxed_with_the_potential": 80, "DFT's_other_packings_above_it_eV_per_molecule": [0.05, 0.12], "doubts": ["Some of these results are doubtful; see the notes after them."], "notes_on_the_results": {"doubts": ["Protons moved as it relaxed. In each cell the molecules have given 2 to the face, where by the equation they give none. The values are of the relaxed structure.", "Protons have made water of 1 of the face's own O in each cell, which stays in the layer.", "One of the face's O has moved by 4.7 Å under the layer, and the values include that change of the face."]}}], "structure_of_one_layer": {"molecules_per_nm²": 3.7, "cell_Å": [[5.587, 0.0, 0.0], [0.0, 9.677, 0.0], [0.0, 0.0, 42.0]], "atoms_Å": ["O 0.86 1.58 1.96 held", "H 0.86 1.58 1.00 held", "O 3.67 9.65 2.00 held", "Zn 1.90 9.64 2.63 held", "Zn 4.48 8.04 2.59 held", "O 1.75 9.63 4.56 held", "O 4.61 8.04 4.59 held", "Zn 0.86 1.56 5.27 held", "Zn 3.64 9.65 5.17 held", "O 0.87 1.56 7.24", "O 3.63 9.62 7.19", "Zn 1.81 9.64 7.95", "Zn 4.55 8.02 7.92", "O 1.84 9.67 9.97", "O 4.54 7.98 9.93", "Zn 0.85 1.61 10.54", "Zn 3.72 9.64 10.63", "O 6.22 11.80 12.45", "O 0.86 4.80 1.96 held", "H 0.86 4.80 1.00 held", "O 3.67 3.20 2.00 held", "Zn 1.90 3.19 2.63 held", "Zn 4.48 1.58 2.59 held", "O 1.75 3.18 4.56 held", "O 4.61 1.59 4.59 held", "Zn 0.86 4.79 5.27 held", "Zn 3.64 3.20 5.17 held", "O 0.83 4.81 7.24", "O 3.65 3.20 7.17", "Zn 1.79 3.19 7.85", "Zn 4.56 1.57 7.83", "O 1.78 3.21 9.82", "O 4.59 1.57 9.81", "Zn 0.81 4.84 10.40", "Zn 3.63 3.17 10.47", "O 6.50 4.68 12.39", "H 6.47 3.69 12.58", "O 0.86 8.03 1.96 held", "H 0.86 8.03 1.00 held", "O 3.67 6.42 2.00 held", "Zn 1.90 6.42 2.63 held", "Zn 4.48 4.81 2.59 held", "O 1.75 6.40 4.56 held", "O 4.61 4.81 4.59 held", "Zn 0.86 8.02 5.27 held", "Zn 3.64 6.43 5.17 held", "O 0.84 8.06 7.26", "O 3.64 6.43 7.17", "Zn 1.80 6.43 7.86", "Zn 4.53 4.83 7.90", "O 1.77 6.43 9.82", "O 4.49 4.85 9.92", "Zn 0.85 8.02 10.49", "Zn 3.57 6.43 10.76", "O 0.88 8.04 12.50", "Si 4.81 11.27 13.09", "O 3.57 12.32 12.48", "O 4.44 9.78 12.49", "C 4.80 11.31 14.95", "C 6.17 10.93 15.54", "C 6.10 10.44 16.99", "C 7.47 10.15 17.58", "C 7.42 9.53 18.97", "C 8.80 9.27 19.58", "C 8.76 8.61 20.95", "C 10.15 8.39 21.55", "H 2.64 12.07 12.73", "H 5.73 8.68 12.76", "H 4.03 10.60 15.29", "H 4.48 12.30 15.31", "H 6.66 10.14 14.94", "H 6.85 11.81 15.48", "H 5.57 11.19 17.61", "H 5.48 9.53 17.02", "H 8.06 11.09 17.62", "H 8.03 9.48 16.90", "H 6.84 10.18 19.65", "H 6.86 8.57 18.92", "H 9.35 10.24 19.65", "H 9.39 8.65 18.88", "H 8.23 7.64 20.86", "H 8.15 9.22 21.64", "H 10.09 7.90 22.53", "H 10.68 9.34 21.68", "H 10.77 7.75 20.89", "Si 2.04 7.35 13.56", "O 2.91 6.36 12.59", "O 2.92 8.55 14.25", "C 1.12 6.46 14.92", "C 1.96 5.41 15.67", "C 2.98 6.00 16.65", "C 3.87 4.92 17.28", "C 4.80 5.44 18.38", "C 5.68 4.34 18.98", "C 6.65 4.84 20.05", "C 7.53 3.73 20.61", "H 1.80 5.11 12.61", "H 3.52 9.03 13.61", "H 0.22 6.00 14.48", "H 0.76 7.23 15.64", "H 1.29 4.72 16.22", "H 2.50 4.77 14.93", "H 3.61 6.75 16.13", "H 2.44 6.55 17.44", "H 4.48 4.45 16.49", "H 3.23 4.11 17.69", "H 5.44 6.24 17.97", "H 4.20 5.91 19.18", "H 6.25 3.85 18.17", "H 5.03 3.55 19.41", "H 6.08 5.32 20.87", "H 7.29 5.63 19.61", "H 8.24 4.11 21.36", "H 8.12 3.24 19.82", "H 6.92 2.94 21.09"]}, "run_times": ["rev-vdW-DF2 relaxation of a molecule in VASP, with the learned potential PET-MAD-S choosing the steps (32 atoms): 605 s on 32 vCPUs (AMD EPYC).", "single points of a molecule in VASP, in rev-vdW-DF2, optB88-vdW, BEEF-vdW (32 atoms): 441 s on 32 vCPUs (AMD EPYC).", "single points of a molecule in VASP, in r²SCAN+rVV10 (32 atoms): 290 s on 32 vCPUs (AMD EPYC).", "rev-vdW-DF2 relaxation of a molecule in VASP, with the learned potential PET-MAD-S choosing the steps (3 atoms): 206 s on 8 vCPUs (AMD EPYC).", "single points of a molecule in VASP, in rev-vdW-DF2, optB88-vdW, BEEF-vdW (3 atoms): 410 s on 8 vCPUs (AMD EPYC).", "single points of a molecule in VASP, in r²SCAN+rVV10 (3 atoms): 295 s on 8 vCPUs (AMD EPYC).", "search over packings with the learned potential PET-MAD-S and D3 (115 atoms): 827 s on 32 vCPUs (Intel Xeon).", "rev-vdW-DF2 relaxation in VASP, with the learned potential PET-MAD-S choosing the steps, 5 runs (57 to 115 atoms): 349 to 1,754 s each on 32 vCPUs (AMD EPYC, Intel Xeon).", "single points in VASP, in rev-vdW-DF2, optB88-vdW, BEEF-vdW, 2 runs (57 to 115 atoms): 804 to 890 s each on 32 vCPUs (AMD EPYC).", "single points in VASP, in r²SCAN+rVV10, 2 runs (57 to 115 atoms): 1,008 to 1,107 s each on 32 vCPUs (AMD EPYC).", "single points in VASP, in rev-vdW-DF2, with spin (115 atoms): 603 s on 32 vCPUs (AMD EPYC)."]}